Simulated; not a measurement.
{"material": "Pm-3m YB₆(111) on P4/nmm NdOBr(001)", "family": "metals on semiconductors and insulators", "design": {"substrate": "NdOBr", "film": "YB6", "fit": 1}, "method": "One abrupt interface between two stoichiometric slabs in vacuum, at 0 K, with the film strained to the substrate. Indices are on the axes of each space group's standard setting. Each crystal was relaxed beforehand in r²SCAN+rVV10 in VASP. The learned potential PET-MAD ranked its faces and endings, and with D3 chose the arrangement, and but for magnetic metals and some other magnets set the film's thinning and inner displacements and each slab's far face, which DFT holds as they are. r²SCAN+rVV10 in our DFT code (PAW, 480 eV, dipole correction) relaxed up to 6 Å on each side of the interface, and the same atoms of each slab alone, for up to three pairs of endings. The values are those of the pair with the highest work of separation less the cost of its two cuts, which is the potential's less what the bare slabs gain in DFT. Band edges are those of the unstrained bulk crystals in HSE06, plus any spin–orbit shift from r²SCAN in VASP, lined up by the atoms' potentials in each slab's middle, and followed to the interface along any field there.", "check_against_measurements": {"summary": "The barriers were compared with published measurements on 249 pairs, whatever face was measured and with a pair's two barriers related by its measured gap, and were 0.45 eV off for electrons and 0.53 for holes (root mean square), with the largest misses on wide gaps. Their differences between two substrates under one metal beat predicting none, though for electrons only narrowly without the gaps of over 5 eV, but those between two metals on one substrate didn't: they were 0.44 eV off against 0.38, though 70% of those measured at 0.2 eV or more had the right sign. The works were compared with those of 62 pairs, mostly from liquid drops on ceramics or glass and then raised by 28% (the median by which the solid metals' calculated surface energies exceed their liquids' measured surface tensions), and were 0.76 J/m² too high on average, most of all on nitrides, SiC and diamond, and their differences were worse than predicting none (1.04 against 0.54 J/m²). The dipole is unchecked. Where two metals' barriers were calculated to differ by 0.65 eV or more, the measured difference was typically a third of that, so a ranking of metals is the calculation's, and may not hold in real contacts. The 25 electron barriers that were calculated at 0.6 eV or less, with 1.5 eV or more for holes, were 0.5 eV too low on average. About a fifth of the library was added after this comparison: most of its magnets, ordered alloys and semimetals, every crystal of over 24 atoms, and those with Pr, Nd or a noble gas. Eleven electron barriers with those metals, seven of them Cr's, were then 0.77 eV off, or 0.43 without Cr on BN, which was 2.2 eV too low. Three more were stopped unfinished.", "properties": {"electron barrier": {"bar": "missed, with an error in a change of substrate of 0.63 eV, against a bar of 0.40 and 1.31 for predicting no change", "least_change_taken_as_resolved": "0.65 eV"}, "hole barrier": {"bar": "missed, with an error in a change of substrate of 0.80 eV, against a bar of 0.40 and 1.71 for predicting no change", "least_change_taken_as_resolved": "0.8 eV"}}, "failed": {"a barrier's change between two metals on one substrate": "an error of 0.44 eV, against a bar of 0.40 and 0.38 for predicting no change", "work of separation": "an error in a change of 1.04 J/m², against a bar of 0.45 and 0.54 for predicting no change"}}, "known_limit": "Against measurements of liquid metals on crystals with a gap, this method's works of separation did worse than predicting no change. They are those of ideal, clean faces, and can be many times the measured ones, above all on diamond, SiC and nitrides.", "warnings": ["The 4f electrons of Nd are held in the core, as for a trivalent atom, by pslibrary's PAW files with an added f projector that was set by agreement with VASP.", "In real NdOBr, 4f levels can lie inside this gap, which may then be narrower by half an eV or more, and neither code has them.", "Nothing tests how far the two crystals would react in time, or whether this interface could be grown. Other faces, endings or oxygen contents can give very different values."], "substrate": {"formula": "NdOBr", "space_group": "P4/nmm", "lattice_lengths_A": [4.047, 4.047, 7.501], "face": "(001)", "cells_in_the_ending": 1, "outer_planes_before_relaxing": "Br, Nd at 1.5 Å, O₂ at 2.7 Å", "on_the_relaxed_bare_face": "each element's outermost atom lies at a depth of 0.0 Å for Br, 1.6 Å for Nd and 2.8 Å for O", "hse06_gap_eV": 5.5, "r2scan_rvv10_gap_without_spin_orbit_coupling_eV": 4.92, "spin_orbit_coupling_included": true, "bare_ionisation_energy_eV": 7.71, "bare_electron_affinity_eV": 2.22}, "film": {"formula": "YB6", "space_group": "Pm-3m", "lattice_lengths_A": [4.086, 4.086, 4.086], "face": "(111)", "cells_in_the_ending": 1, "outer_planes_before_relaxing": "B₃, Y at 0.5 Å, B₃ at 0.9 Å, B₃ at 2.4 Å", "on_the_relaxed_bare_face": "each element's outermost atom lies at a depth of 0.0 Å for B and 0.7 Å for Y", "note": "The lattice lengths are the unstrained crystal's, and the bare levels the strained film's.", "bare_work_function_eV": 4.37}, "fit": "3 cells of YB₆(111) on 5 of NdOBr(001), with [10-1] along [110], in 81.9 Å² and 195 atoms; the film is strained by −0.9% and −4.7% in the plane and +3.8% along its normal", "values": {"electron_barrier_eV": 1.77, "hole_barrier_eV": 3.73, "work_of_separation_J_per_m2": 0.25, "shortest_distance_across_A": 3.13, "interface_dipole_eV": 0.39}, "standard_errors": {}, "definitions": {"electron_barrier_eV": "The substrate's conduction edge less the Fermi level.", "hole_barrier_eV": "The Fermi level less the substrate's valence edge.", "work_of_separation_J_per_m2": "The energy to part the interface into two relaxed slabs, with the film still strained.", "shortest_distance_across_A": "The shortest distance between an atom of the substrate and one of the film.", "interface_dipole_eV": "How far joining raises the film's levels against the substrate's, from where a common vacuum level puts them."}, "search": ["the learned potential PET-MAD, with D3's dispersion, relaxed 32 placings, and has a work of separation of 0.31 J/m² for this one", "NdOBr ends, before relaxing and in one cell of its face, in Br, Nd at 1.5 Å, O₂ at 2.7 Å", "YB₆ ends, before relaxing and in one cell of its face, in B₃, Y at 0.5 Å, B₃ at 0.9 Å, B₃ at 2.4 Å", "the potential has no spin, and was given La in place of Nd"], "other_endings": [], "bonding": "shortest distance across 3.13 Å (B–Br, the film's atom first); contacts within 1.17 times their covalent radii and 0.7 Å of both atoms' shortest: Y–Br 1.2 per nm² at 3.58 Å", "structure": {"cell_A": [[4.047, 4.047, 0.0], [-12.141, 8.094, 0.0], [0.0, 0.0, 48.0]], "symbols": "Br Nd O O Nd Br Br Nd O O Nd Br Br Nd O O Nd Br Br Nd O O Nd Br Br Nd O O Nd Br Br Nd O O Nd Br Br Nd O O Nd Br Br Nd O O Nd Br Br Nd O O Nd Br Br Nd O O Nd Br Br Nd O O Nd Br Br Nd O O Nd Br Br Nd O O Nd Br Br Nd O O Nd Br Br Nd O O Nd Br B B B Y B B B B B B Y B B B B B B Y B B B B B B Y B B B B B B Y B B B B B B Y B B B B B B Y B B B B B B Y B B B B B B Y B B B B B B Y B B B B B B Y B B B B B B Y B B B B B B Y B B B B B B Y B B B B B B Y B B B", "substrate_atoms": 90, "positions_from_the_learned_potential_A": [[-6.07, 8.1, 6.98], [-8.09, 10.12, 8.61], [-8.09, 8.1, 9.85], [-6.07, 10.12, 9.85], [-6.07, 8.1, 11.09], [-8.09, 10.12, 12.63], [-6.07, 8.09, 14.74], [-8.09, 10.12, 16.25], [-8.09, 8.09, 17.43], [-6.07, 10.12, 17.43], [-6.07, 8.09, 18.61], [-8.09, 10.12, 20.13], [-6.07, 8.09, 22.24], [-8.09, 10.13, 23.68], [-8.07, 8.13, 24.94], [-6.05, 10.14, 24.93], [-6.06, 8.14, 26.17], [-7.86, 10.16, 27.91], [-2.02, 4.05, 6.98], [-4.05, 6.07, 8.61], [-4.04, 4.05, 9.85], [-2.02, 6.07, 9.85], [-2.02, 4.05, 11.09], [-4.05, 6.07, 12.63], [-2.02, 4.05, 14.74], [-4.05, 6.07, 16.25], [-4.05, 4.05, 17.43], [-2.02, 6.07, 17.43], [-2.02, 4.05, 18.61], [-4.05, 6.07, 20.13], [-2.02, 4.05, 22.24], [-4.04, 6.06, 23.75], [-4.05, 4.03, 25.07], [-2.04, 6.05, 25.08], [-2.03, 4.0, 26.27], [-4.22, 6.18, 27.98], [-6.07, 4.05, 6.98], [-8.09, 6.07, 8.61], [-4.04, 8.1, 9.85], [-6.07, 6.07, 9.85], [-6.07, 4.05, 11.09], [-8.09, 6.07, 12.63], [-2.02, 8.09, 14.74], [-8.09, 6.07, 16.25], [-4.05, 8.09, 17.43], [-6.07, 6.07, 17.43], [-2.02, 8.09, 18.61], [-8.09, 6.07, 20.13], [-2.02, 8.09, 22.24], [-8.08, 6.08, 23.7], [-4.02, 8.09, 24.97], [-6.04, 6.07, 24.97], [-6.1, 4.07, 26.21], [-8.06, 6.19, 27.65], [-10.12, 8.1, 6.98], [0.0, 2.02, 8.61], [-12.14, 8.1, 9.85], [-10.11, 10.12, 9.85], [-10.12, 8.1, 11.09], [0.0, 2.02, 12.63], [-10.12, 8.09, 14.74], [0.0, 2.02, 16.25], [0.0, 0.0, 17.43], [-10.12, 10.12, 17.43], [-10.12, 8.09, 18.61], [0.0, 2.02, 20.13], [-10.12, 8.09, 22.24], [-0.02, 2.02, 23.75], [-0.0, 0.0, 24.98], [2.03, 2.04, 24.99], [-10.1, 8.1, 26.16], [-0.03, 1.94, 27.83], [2.02, 4.05, 6.98], [0.0, 6.07, 8.61], [0.0, 4.05, 9.85], [-2.02, 2.02, 9.85], [2.02, 4.05, 11.09], [-0.0, 6.07, 12.63], [2.02, 4.05, 14.74], [-0.0, 6.07, 16.25], [0.0, 4.05, 17.43], [-2.02, 2.02, 17.43], [2.02, 4.05, 18.61], [-0.0, 6.07, 20.13], [2.02, 4.05, 22.24], [-0.02, 6.05, 23.78], [-0.02, 4.03, 25.04], [-2.05, 2.01, 25.04], [2.04, 4.01, 26.23], [-0.06, 5.83, 28.01], [-6.82, 10.51, 41.02], [-5.88, 6.65, 41.0], [-9.74, 7.59, 41.02], [-4.39, 9.21, 40.39], [-7.26, 9.22, 40.19], [-6.83, 7.6, 40.17], [-8.46, 8.03, 40.19], [-7.79, 7.34, 38.73], [-8.22, 8.98, 38.74], [-6.58, 8.56, 38.73], [-10.69, 7.42, 38.29], [-8.18, 6.13, 37.74], [-3.7, 8.51, 37.72], [-5.37, 8.95, 37.74], [-4.67, 8.26, 36.31], [-5.11, 9.92, 36.33], [-7.5, 5.44, 36.32], [-7.57, 8.34, 35.83], [-5.06, 7.06, 35.32], [-10.03, 6.74, 35.31], [-6.28, 5.84, 35.32], [-6.96, 10.51, 33.9], [-6.03, 6.8, 33.91], [-9.78, 7.7, 33.9], [-4.41, 9.28, 33.35], [-7.36, 9.29, 32.91], [-6.93, 7.65, 32.88], [-8.58, 8.08, 32.91], [-7.91, 7.41, 31.45], [-8.34, 9.05, 31.48], [-6.72, 8.6, 31.44], [-10.82, 7.38, 31.18], [-8.39, 6.12, 30.64], [-3.9, 8.65, 30.68], [-5.43, 9.02, 30.62], [-5.47, 5.12, 41.02], [-0.49, 5.3, 41.0], [-4.35, 6.24, 41.02], [-3.04, 3.81, 40.39], [-1.87, 7.88, 40.19], [-1.43, 6.25, 40.17], [-3.06, 6.68, 40.19], [-2.39, 5.99, 38.73], [-2.82, 7.64, 38.74], [-1.18, 7.21, 38.73], [-5.29, 6.07, 38.29], [-2.79, 4.78, 37.74], [-2.35, 3.12, 37.72], [-4.02, 3.56, 37.74], [-3.32, 2.87, 36.31], [-3.76, 4.53, 36.33], [-2.1, 4.09, 36.32], [-2.18, 6.99, 35.83], [0.33, 5.7, 35.32], [-4.63, 5.41, 35.31], [-0.89, 4.48, 35.32], [-5.59, 5.14, 33.91], [-0.63, 5.46, 33.91], [-4.36, 6.37, 33.9], [-3.04, 3.88, 33.34], [-1.94, 7.98, 32.93], [-1.5, 6.34, 32.9], [-3.14, 6.76, 32.91], [-2.43, 6.13, 31.44], [-2.88, 7.75, 31.48], [-1.24, 7.34, 31.47], [-5.21, 6.2, 31.16], [-2.84, 4.83, 30.63], [-2.45, 3.31, 30.65], [-3.98, 3.74, 30.7], [-0.08, 3.77, 41.02], [-11.28, 8.0, 41.0], [1.05, 4.89, 41.02], [2.35, 2.46, 40.39], [-0.52, 2.48, 40.19], [-0.08, 0.85, 40.17], [-1.71, 1.28, 40.19], [3.01, 4.64, 38.73], [-1.47, 2.24, 38.74], [0.17, 1.81, 38.73], [0.1, 4.72, 38.29], [2.61, 3.44, 37.74], [-9.09, 9.86, 37.72], [1.38, 2.21, 37.74], [-10.07, 9.61, 36.31], [1.64, 3.18, 36.33], [-8.85, 10.83, 36.32], [-0.83, 1.6, 35.83], [-10.47, 8.4, 35.32], [0.77, 4.05, 35.31], [-7.64, 11.22, 35.32], [-0.2, 3.79, 33.89], [-11.44, 8.13, 33.91], [1.03, 5.02, 33.9], [2.25, 2.5, 33.32], [-0.58, 2.57, 32.9], [-0.17, 0.92, 32.89], [-1.81, 1.37, 32.91], [2.91, 4.73, 31.45], [-1.54, 2.32, 31.47], [0.07, 1.87, 31.44], [0.04, 4.82, 31.13], [2.46, 3.45, 30.63], [-9.28, 10.01, 30.66], [1.34, 2.33, 30.6]], "relaxed_positions_A": [[-6.07, 8.1, 6.98], [-8.09, 10.12, 8.61], [-8.09, 8.1, 9.85], [-6.07, 10.12, 9.85], [-6.07, 8.1, 11.09], [-8.09, 10.12, 12.63], [-6.07, 8.09, 14.74], [-8.09, 10.12, 16.25], [-8.09, 8.09, 17.43], [-6.07, 10.12, 17.43], [-6.07, 8.09, 18.61], [-8.09, 10.12, 20.13], [-6.07, 8.09, 22.24], [-8.11, 10.13, 23.7], [-8.09, 8.1, 24.86], [-6.07, 10.13, 24.86], [-6.08, 8.11, 26.04], [-7.98, 10.08, 27.64], [-2.02, 4.05, 6.98], [-4.05, 6.07, 8.61], [-4.04, 4.05, 9.85], [-2.02, 6.07, 9.85], [-2.02, 4.05, 11.09], [-4.05, 6.07, 12.63], [-2.02, 4.05, 14.74], [-4.05, 6.07, 16.25], [-4.05, 4.05, 17.43], [-2.02, 6.07, 17.43], [-2.02, 4.05, 18.61], [-4.05, 6.07, 20.13], [-2.02, 4.05, 22.24], [-4.04, 6.05, 23.75], [-4.06, 4.03, 24.99], [-2.04, 6.05, 24.98], [-2.03, 4.02, 26.16], [-4.18, 6.15, 27.74], [-6.07, 4.05, 6.98], [-8.09, 6.07, 8.61], [-4.04, 8.1, 9.85], [-6.07, 6.07, 9.85], [-6.07, 4.05, 11.09], [-8.09, 6.07, 12.63], [-2.02, 8.09, 14.74], [-8.09, 6.07, 16.25], [-4.05, 8.09, 17.43], [-6.07, 6.07, 17.43], [-2.02, 8.09, 18.61], [-8.09, 6.07, 20.13], [-2.02, 8.09, 22.24], [-8.09, 6.07, 23.7], [-4.04, 8.09, 24.9], [-6.06, 6.06, 24.89], [-6.1, 4.07, 26.1], [-8.07, 6.16, 27.52], [-10.12, 8.1, 6.98], [0.0, 2.02, 8.61], [-12.14, 8.1, 9.85], [-10.11, 10.12, 9.85], [-10.12, 8.1, 11.09], [0.0, 2.02, 12.63], [-10.12, 8.09, 14.74], [0.0, 2.02, 16.25], [0.0, 0.0, 17.43], [-10.12, 10.12, 17.43], [-10.12, 8.09, 18.61], [0.0, 2.02, 20.13], [-10.12, 8.09, 22.24], [-0.02, 2.02, 23.76], [-0.01, -0.01, 24.91], [2.02, 2.02, 24.92], [-10.11, 8.08, 26.05], [-0.04, 1.94, 27.69], [2.02, 4.05, 6.98], [0.0, 6.07, 8.61], [0.0, 4.05, 9.85], [-2.02, 2.02, 9.85], [2.02, 4.05, 11.09], [0.0, 6.07, 12.63], [2.02, 4.05, 14.74], [0.0, 6.07, 16.25], [0.0, 4.05, 17.43], [-2.02, 2.02, 17.43], [2.02, 4.05, 18.61], [0.0, 6.07, 20.13], [2.02, 4.05, 22.24], [-0.02, 6.06, 23.79], [-0.02, 4.03, 24.96], [-2.05, 2.01, 24.96], [2.03, 4.02, 26.12], [-0.06, 5.9, 27.78], [-6.8, 10.52, 41.17], [-5.86, 6.66, 41.16], [-9.72, 7.6, 41.17], [-4.37, 9.22, 40.54], [-7.24, 9.24, 40.35], [-6.8, 7.61, 40.32], [-8.43, 8.04, 40.34], [-7.76, 7.35, 38.88], [-8.19, 9.0, 38.9], [-6.55, 8.57, 38.88], [-10.66, 7.43, 38.44], [-8.16, 6.15, 37.89], [-3.67, 8.52, 37.88], [-5.34, 8.96, 37.89], [-4.65, 8.28, 36.47], [-5.08, 9.93, 36.49], [-7.47, 5.45, 36.47], [-7.55, 8.35, 35.98], [-5.04, 7.07, 35.44], [-10.0, 6.75, 35.43], [-6.27, 5.85, 35.44], [-6.93, 10.54, 34.01], [-6.02, 6.82, 34.02], [-9.75, 7.73, 34.01], [-4.43, 9.27, 33.39], [-7.33, 9.34, 32.98], [-6.89, 7.68, 32.95], [-8.56, 8.12, 32.97], [-7.88, 7.44, 31.51], [-8.31, 9.1, 31.54], [-6.66, 8.65, 31.51], [-10.76, 7.44, 31.28], [-8.32, 6.17, 30.65], [-3.83, 8.67, 30.64], [-5.38, 9.06, 30.63], [-5.45, 5.13, 41.17], [-0.46, 5.31, 41.16], [-4.32, 6.25, 41.17], [-3.02, 3.82, 40.54], [-1.84, 7.89, 40.35], [-1.41, 6.26, 40.32], [-3.04, 6.69, 40.34], [-2.37, 6.0, 38.88], [-2.8, 7.65, 38.9], [-1.16, 7.22, 38.88], [-5.27, 6.08, 38.44], [-2.76, 4.8, 37.89], [-2.33, 3.13, 37.88], [-4.0, 3.57, 37.89], [-3.3, 2.88, 36.47], [-3.73, 4.54, 36.49], [-2.08, 4.1, 36.47], [-2.15, 7.0, 35.98], [0.35, 5.72, 35.44], [-4.6, 5.41, 35.42], [-0.87, 4.49, 35.44], [-5.58, 5.15, 34.01], [-0.62, 5.48, 34.02], [-4.34, 6.38, 34.0], [-3.07, 3.89, 33.38], [-1.92, 8.01, 32.97], [-1.48, 6.34, 32.95], [-3.14, 6.77, 32.96], [-2.43, 6.12, 31.49], [-2.88, 7.77, 31.53], [-1.22, 7.34, 31.53], [-5.27, 6.18, 31.22], [-2.84, 4.84, 30.61], [-2.44, 3.3, 30.61], [-3.98, 3.73, 30.66], [-0.05, 3.78, 41.17], [-11.25, 8.01, 41.16], [1.07, 4.9, 41.17], [2.38, 2.47, 40.54], [-0.5, 2.49, 40.35], [-0.06, 0.86, 40.32], [-1.69, 1.3, 40.34], [3.03, 4.66, 38.88], [-1.45, 2.25, 38.9], [0.19, 1.82, 38.88], [0.13, 4.73, 38.44], [2.63, 3.45, 37.89], [-9.07, 9.87, 37.88], [1.4, 2.22, 37.89], [-10.04, 9.63, 36.47], [1.66, 3.19, 36.49], [-8.82, 10.85, 36.47], [-0.8, 1.61, 35.98], [-10.44, 8.42, 35.44], [0.8, 4.06, 35.42], [-7.62, 11.24, 35.44], [-0.18, 3.8, 34.0], [-11.42, 8.17, 34.02], [1.06, 5.04, 34.0], [2.3, 2.55, 33.38], [-0.57, 2.61, 32.96], [-0.14, 0.94, 32.95], [-1.8, 1.39, 32.96], [2.94, 4.75, 31.5], [-1.54, 2.35, 31.51], [0.11, 1.91, 31.5], [0.07, 4.81, 31.19], [2.5, 3.48, 30.62], [-9.22, 10.03, 30.63], [1.37, 2.35, 30.6]], "largest_force_eV_per_A": 0.024}, "run_times": ["structure search with the learned potential PET-MAD and D3 (195 atoms): 423 s on 16 vCPUs (AMD EPYC).", "r²SCAN+rVV10 potentials and edges of a bulk crystal in our DFT code (6 atoms): 9 s on 16 vCPUs (AMD EPYC).", "HSE06 band edges of a bulk crystal in our DFT code (6 atoms): 27 s on 16 vCPUs (AMD EPYC).", "r²SCAN+rVV10 relaxation of a slab in our DFT code, 3 runs (90 to 195 atoms): 60 to 1,053 s each on 16 vCPUs (AMD EPYC).", "r²SCAN+rVV10 single point of a slab in our DFT code, 3 runs (90 to 195 atoms): 26 to 269 s each on 16 vCPUs (AMD EPYC)."]}